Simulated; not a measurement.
{"formula": "Sc4IrZn", "space_group": "F-43m", "property": "Bader charges", "method": {"name": "r²SCAN, with Bader's analysis of the density", "program": "our DFT code", "known_error": "In our tests on over 100 crystals, our DFT code's and VASP's mean charges of an element differed by 0.01 e in the median, and by about 0.3 e at most, in perchlorates, where our DFT code's match a calculation with all the electrons."}, "notes": ["Sites are numbered by element in the order of the structure's list, and are given only where an element's atoms differ by 0.05 e or more.", "A Bader charge is not an oxidation state: in a salt it's usually smaller, and in an alloy it also counts how the atoms share the space.", "Our own script averages the atoms' charges, and gives any maximum of the density on a bond between two like atoms of a non-metal or metalloid to those atoms.", "Electrons between the atoms, as in an electride, count as an atom's unless the density has a maximum there.", "The values leave out spin–orbit coupling."], "values": {"mean_charges_e": {"Sc": 1.21, "Ir": -2.96, "Zn": -1.64}, "charges_of_unlike_sites_e": {"Sc1": 1.38, "Sc2": 0.96, "Sc3": 1.34}, "mean_basin_volumes_Å3": {"Sc": 14.5, "Ir": 34.7, "Zn": 27.5}, "electrons_outside_the_atoms_per_formula_unit": 0.23}, "structure": {"cell": {"a": 12.506}, "sites": [["Sc", "16e", 0.1085, 0.1085, 0.1085], ["Sc", "24f", 0.3127, 0, 0], ["Sc", "24g", 0.5573, 0.25, 0.25], ["Ir", "16e", 0.8946, 0.8946, 0.8946], ["Zn", "16e", 0.3293, 0.3293, 0.3293]], "relaxed_in": "r²SCAN", "starting_structure": "a guess, made by putting other elements into a known structure and scaling its cell"}, "ground_state": {"method": "r²SCAN", "program": "our DFT code", "energy_above_hull_meV_per_atom": 54, "magnetic_order": "none"}, "notes_on_the_results": {"notes": ["The density has maxima away from the nuclei, whose 0.23 electrons per formula unit belong to no atom."]}, "run_times": {"this_property": ["Our DFT code, r²SCAN single point with Bader charges (24 atoms, 6×6×6 k-mesh): 45 s on 16 vCPUs (Intel Xeon)."]}}